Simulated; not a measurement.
{"formula": "Hf4Al3C6", "space_group": "P6_3/mmc", "property": "plasma frequency and Fermi velocity", "method": {"name": "r²SCAN", "program": "The DFT code and BoltzTraP2 26.3.1", "known_error": "In our tests on 28 metals, its plasma frequencies missed the measured ones by 13% in the median and were mostly too high, most of all in the magnets Fe and FeSn, at 1.7 and 2.6 times the measured."}, "notes": ["BoltzTraP2 interpolated the bands from 1120 irreducible k-points. The sums over the Fermi surface are at 300 K, without spin–orbit coupling. The plasma frequency is Drude's, unscreened. All electrons are taken to have one mean free path λ, which isn't calculated. Correlations that make electrons heavier are left out."], "structure": {"cell": {"a": 3.315, "c": 32.724}, "sites": [["Hf", "4e", 0, 0, 0.1195], ["Hf", "4f", "1/3", "2/3", 0.0397], ["Al", "2c", "1/3", "2/3", 0.25], ["Al", "4f", "1/3", "2/3", 0.6884], ["C", "2a", 0, 0, 0], ["C", "2d", "1/3", "2/3", 0.75], ["C", "4f", "1/3", "2/3", 0.167], ["C", "4f", "1/3", "2/3", 0.5825]], "relaxed_in": "r²SCAN", "starting_structure": "a guess, made by putting other elements into another crystal's structure, and relaxing or resizing it with learned potentials"}, "values": {"plasma_frequency_eV": 3.34, "rms_fermi_velocity_1e5_m_per_s": 8.87, "resistivity_times_mean_free_path_1e-16_ohm_m2": 39.1, "lowest_plasma_frequency_eV": 0.45, "highest_plasma_frequency_eV": 4.08, "resistivity_times_mean_free_path_along_best_axis_1e-16_ohm_m2": 26.2, "resistivity_times_mean_free_path_along_worst_axis_1e-16_ohm_m2": null}, "ground_state": {"method": "r²SCAN", "program": "dft", "energy_above_hull_meV_per_atom": 0, "magnetic_order": "none"}, "notes_on_the_results": {"notes": ["The plasma frequency is 4.08 eV in the ab plane and 0.45 along c, with a root mean square of 3.34. On their own k-mesh, these sums have 0.065 states per eV and atom at the Fermi level.", "The resistivity times λ is 26.2 × 10⁻¹⁶ Ω m² in the ab plane and 2100 along c, with a harmonic mean of 39.1. A product of over 999 isn't given as a value, since it is only rough, and the k-mesh's noise can make it far too low."]}, "run_times": {"this_property": ["r²SCAN single point with band energies, 10 runs (26 atoms, 288 k-points): from 22 s (bands at 48 k-points) to 1.7 min (bands at 320 k-points) on 16 vCPUs (AMD EPYC), summing to 8.9 min.", "BoltzTraP2, band interpolation and Boltzmann transport, 5 runs (26 atoms, 5 bands): from 4 s (88 irreducible k-points) to 13 s (1,120 irreducible k-points) on 4 vCPUs (Intel Xeon), summing to 32 s.", "Together these used 2.4 vCPU-hours."]}}